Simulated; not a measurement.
{"material": "Cmcm CaAg(111) on R3m InGaZnO₄(11-20)", "family": "metals on semiconductors and insulators", "design": {"substrate": "InGaZnO4", "film": "CaAg", "fit": 1}, "method": "One abrupt interface between two stoichiometric slabs in vacuum, at 0 K, with the film strained to the substrate. Indices are on the axes of each space group's standard setting. Each crystal was relaxed beforehand in r²SCAN+rVV10 in VASP. The learned potential PET-MAD ranked its faces and endings, and with D3 chose the arrangement, and but for magnetic metals and some other magnets set the film's thinning and inner displacements and each slab's far face, which DFT holds as they are. r²SCAN+rVV10 in our DFT code (PAW, 480 eV, dipole correction) relaxed up to 6 Å on each side of the interface, and the same atoms of each slab alone, for up to three pairs of endings. The values are those of the pair with the highest work of separation less the cost of its two cuts, which is the potential's less what the bare slabs gain in DFT. Band edges are those of the unstrained bulk crystals in HSE06, plus any spin–orbit shift from r²SCAN in VASP, lined up by the atoms' potentials in each slab's middle, and followed to the interface along any field there.", "check_against_measurements": {"summary": "The barriers were compared with published measurements on 249 pairs, whatever face was measured and with a pair's two barriers related by its measured gap, and were 0.45 eV off for electrons and 0.53 for holes (root mean square), with the largest misses on wide gaps. Their differences between two substrates under one metal beat predicting none, though for electrons only narrowly without the gaps of over 5 eV, but those between two metals on one substrate didn't: they were 0.44 eV off against 0.38, though 70% of those measured at 0.2 eV or more had the right sign. The works were compared with those of 62 pairs, mostly from liquid drops on ceramics or glass and then raised by 28% (the median by which the solid metals' calculated surface energies exceed their liquids' measured surface tensions), and were 0.76 J/m² too high on average, most of all on nitrides, SiC and diamond, and their differences were worse than predicting none (1.04 against 0.54 J/m²). The dipole is unchecked. Where two metals' barriers were calculated to differ by 0.65 eV or more, the measured difference was typically a third of that, so a ranking of metals is the calculation's, and may not hold in real contacts. The 25 electron barriers that were calculated at 0.6 eV or less, with 1.5 eV or more for holes, were 0.5 eV too low on average. About a fifth of the library was added after this comparison: most of its magnets, ordered alloys and semimetals, every crystal of over 24 atoms, and those with Pr, Nd or a noble gas. Eleven electron barriers with those metals, seven of them Cr's, were then 0.77 eV off, or 0.43 without Cr on BN, which was 2.2 eV too low. Three more were stopped unfinished.", "properties": {"electron barrier": {"bar": "missed, with an error in a change of substrate of 0.63 eV, against a bar of 0.40 and 1.31 for predicting no change", "least_change_taken_as_resolved": "0.65 eV"}, "hole barrier": {"bar": "missed, with an error in a change of substrate of 0.80 eV, against a bar of 0.40 and 1.71 for predicting no change", "least_change_taken_as_resolved": "0.8 eV"}}, "failed": {"a barrier's change between two metals on one substrate": "an error of 0.44 eV, against a bar of 0.40 and 0.38 for predicting no change", "work of separation": "an error in a change of 1.04 J/m², against a bar of 0.45 and 0.54 for predicting no change"}}, "known_limit": "Against measurements of liquid metals on crystals with a gap, this method's works of separation did worse than predicting no change. They are those of ideal, clean faces, and can be many times the measured ones, above all on diamond, SiC and nitrides. Our DFT code often warns that a k-mesh, which is shifted off Γ, lacks the crystal's symmetry. For 107 bulk crystals with that warning, the HSE06 gaps were within 0.1 eV of VASP's. Its effect on the slabs is untested.", "warnings": ["InGaZnO₄ is a small ordered cell, which stands for a crystal whose mixed atoms are usually disordered. Its gap and band edges may differ from a random one's by a few tenths of an eV.", "Nothing tests how far the two crystals would react in time, or whether this interface could be grown. Other faces, endings or oxygen contents can give very different values."], "caution": "Some of these results are doubtful; see the notes after them.", "substrate": {"formula": "InGaZnO4", "space_group": "R3m", "lattice_lengths_A": [3.31, 3.31, 25.721], "face": "(11-20)", "cells_in_the_ending": 1, "outer_planes_before_relaxing": "InGaZnO₄, InGaZnO₄ at 1.7 Å", "on_the_relaxed_bare_face": "each element's outermost atom lies at a depth of 0.0 Å for O, 0.3 Å for In, 0.3 Å for Ga and 0.4 Å for Zn", "hse06_gap_eV": 2.99, "r2scan_rvv10_gap_without_spin_orbit_coupling_eV": 1.71, "spin_orbit_coupling_included": true, "bare_ionisation_energy_eV": 7.15, "bare_electron_affinity_eV": 4.16}, "film": {"formula": "CaAg", "space_group": "Cmcm", "lattice_lengths_A": [3.979, 11.276, 4.695], "face": "(111)", "cells_in_the_ending": 1, "outer_planes_before_relaxing": "CaAg, CaAg at 0.9 Å, CaAg at 3.0 Å", "on_the_relaxed_bare_face": "each element's outermost atom lies at a depth of 0.0 Å for Ca and 0.0 Å for Ag", "note": "The lattice lengths are the unstrained crystal's, and the bare levels the strained film's.", "bare_work_function_eV": 3.26}, "fit": "3 cells of CaAg(111) on 2 of InGaZnO₄(11-20), with [1-10] along [1-100], in 98.3 Å² and 202 atoms; the film is strained by −4.1% and −4.9% in the plane and +3.8% along its normal", "values": {"electron_barrier_eV": -0.05, "hole_barrier_eV": 3.04, "work_of_separation_J_per_m2": 2.51, "shortest_distance_across_A": 2.14, "interface_dipole_eV": -0.86}, "standard_errors": {"electron_barrier_eV": 0.2, "hole_barrier_eV": 0.2, "interface_dipole_eV": 0.2}, "definitions": {"electron_barrier_eV": "The substrate's conduction edge less the Fermi level.", "hole_barrier_eV": "The Fermi level less the substrate's valence edge.", "work_of_separation_J_per_m2": "The energy to part the interface into two relaxed slabs, with the film still strained.", "shortest_distance_across_A": "The shortest distance between an atom of the substrate and one of the film.", "interface_dipole_eV": "How far joining raises the film's levels against the substrate's, from where a common vacuum level puts them.", "standard_errors": "Rough allowances for tied endings, a field in a slab, charge in r²SCAN's bands or a semimetal's gap on the k-mesh. They aren't statistical, and leave out the method's own error."}, "search": ["the learned potential PET-MAD, with D3's dispersion, relaxed 32 placings, and has a work of separation of 2.57 J/m² for this one", "InGaZnO₄ ends, before relaxing and in one cell of its face, in InGaZnO₄, InGaZnO₄ at 1.7 Å", "CaAg ends, before relaxing and in one cell of its face, in CaAg, CaAg at 0.9 Å, CaAg at 3.0 Å"], "other_endings": [], "bonding": "shortest distance across 2.14 Å (Ca–O, the film's atom first); contacts within 1.17 times their covalent radii and 0.7 Å of both atoms' shortest: Ca–O 9.2 per nm² at 2.14–2.26 Å, Ag–Zn 2.0 per nm² at 2.73–2.79 Å, Ag–Ga 1.0 per nm² at 2.84 Å, Ag–In 2.0 per nm² at 3.00–3.05 Å", "structure": {"cell_A": [[5.733, 0.0, 0.0], [-1.911, 17.147, 0.0], [0.0, 0.0, 43.2]], "symbols": "Zn In Ga O O O O Zn In Ga O O O O Zn In Ga O O O O Zn In Ga O O O O Zn In Ga O O O O Zn In Ga O O O O Zn In Ga O O O O Zn In Ga O O O O Zn In Ga O O O O Zn In Ga O O O O Zn In Ga O O O O Zn In Ga O O O O Zn In Ga O O O O Zn In Ga O O O O Zn In Ga O O O O Zn In Ga O O O O Zn In Ga O O O O Zn In Ga O O O O Zn In Ga O O O O Zn In Ga O O O O Zn In Ga O O O O Zn In Ga O O O O Ag Ca Ca Ag Ag Ca Ca Ag Ag Ca Ca Ag Ag Ca Ca Ag Ag Ca Ca Ag Ag Ca Ca Ag Ag Ca Ca Ag Ag Ca Ca Ag Ag Ca Ca Ag Ag Ca Ca Ag Ag Ca Ca Ag Ag Ca Ca Ag", "substrate_atoms": 154, "positions_from_the_learned_potential_A": [[0.37, 0.28, 7.77], [1.93, 3.44, 7.65], [3.63, 6.02, 7.67], [1.78, 5.73, 7.54], [3.84, 7.83, 7.43], [3.89, 4.18, 7.4], [0.31, 2.14, 7.51], [1.01, 17.14, 9.05], [4.8, 3.05, 9.07], [0.92, 6.09, 9.15], [4.77, 6.1, 9.21], [1.03, 8.07, 9.04], [0.88, 4.14, 9.38], [2.91, 2.0, 9.07], [-1.89, 17.13, 10.82], [1.91, 2.96, 10.82], [3.82, 6.05, 10.83], [1.92, 6.18, 10.81], [3.87, 8.07, 10.76], [3.79, 4.1, 10.79], [-0.02, 1.94, 10.8], [2.87, 0.01, 12.45], [4.78, 3.03, 12.45], [0.96, 6.06, 12.45], [4.78, 6.07, 12.45], [0.96, 8.02, 12.45], [0.96, 4.11, 12.45], [2.87, 1.97, 12.45], [-0.0, 0.01, 14.11], [1.91, 3.03, 14.11], [3.82, 6.06, 14.11], [1.91, 6.07, 14.11], [3.82, 8.02, 14.11], [3.82, 4.11, 14.11], [0.0, 1.97, 14.11], [2.87, 0.01, 15.76], [4.78, 3.03, 15.76], [0.96, 6.06, 15.76], [4.78, 6.07, 15.76], [0.96, 8.02, 15.76], [0.96, 4.11, 15.76], [2.87, 1.97, 15.76], [-0.0, 0.01, 17.42], [1.91, 3.03, 17.42], [3.82, 6.06, 17.42], [1.91, 6.07, 17.42], [3.82, 8.02, 17.42], [3.82, 4.11, 17.42], [0.0, 1.97, 17.42], [2.87, 0.01, 19.07], [4.78, 3.03, 19.07], [0.96, 6.06, 19.07], [4.78, 6.07, 19.07], [0.96, 8.02, 19.07], [0.96, 4.11, 19.07], [2.87, 1.97, 19.07], [0.0, 0.02, 20.76], [1.91, 3.06, 20.73], [3.85, 6.05, 20.73], [1.93, 6.09, 20.74], [3.84, 8.03, 20.71], [3.82, 4.12, 20.74], [-0.01, 1.99, 20.77], [2.97, 0.06, 22.33], [4.78, 3.14, 22.39], [1.01, 6.09, 22.4], [4.83, 6.14, 22.39], [0.99, 8.13, 22.31], [1.01, 4.15, 22.47], [2.88, 2.0, 22.4], [5.67, 0.11, 24.24], [1.9, 2.97, 24.09], [3.95, 6.16, 24.14], [2.0, 6.39, 24.0], [3.98, 8.23, 23.94], [3.81, 4.23, 24.03], [-0.1, 2.03, 23.98], [2.28, 8.85, 7.77], [3.85, 12.01, 7.65], [-0.19, 14.59, 7.67], [3.69, 14.31, 7.54], [0.01, 16.41, 7.43], [0.07, 12.75, 7.4], [2.22, 10.71, 7.51], [-0.9, 8.57, 9.05], [0.98, 11.62, 9.07], [2.83, 14.66, 9.15], [0.95, 14.67, 9.21], [2.94, 16.64, 9.04], [2.79, 12.71, 9.38], [-0.91, 10.57, 9.07], [1.93, 8.55, 10.82], [3.82, 11.54, 10.82], [-0.01, 14.63, 10.83], [3.83, 14.75, 10.81], [0.05, 16.65, 10.76], [-0.03, 12.67, 10.79], [1.89, 10.51, 10.8], [-0.96, 8.58, 12.45], [0.96, 11.61, 12.45], [2.87, 14.63, 12.45], [0.96, 14.65, 12.45], [2.87, 16.6, 12.45], [2.87, 12.68, 12.45], [-0.96, 10.55, 12.45], [1.91, 8.58, 14.11], [3.82, 11.61, 14.11], [0.0, 14.63, 14.11], [3.82, 14.65, 14.11], [0.0, 16.6, 14.11], [0.0, 12.68, 14.11], [1.91, 10.55, 14.11], [-0.96, 8.58, 15.76], [0.96, 11.61, 15.76], [2.87, 14.63, 15.76], [0.96, 14.65, 15.76], [2.87, 16.6, 15.76], [2.87, 12.68, 15.76], [-0.96, 10.55, 15.76], [1.91, 8.58, 17.42], [3.82, 11.61, 17.42], [-0.0, 14.63, 17.42], [3.82, 14.65, 17.42], [0.0, 16.6, 17.42], [-0.0, 12.68, 17.42], [1.91, 10.55, 17.42], [-0.96, 8.58, 19.07], [0.96, 11.61, 19.07], [2.87, 14.63, 19.07], [0.96, 14.65, 19.07], [2.87, 16.6, 19.07], [2.87, 12.68, 19.07], [-0.96, 10.55, 19.07], [1.95, 8.53, 20.63], [3.82, 11.65, 20.69], [0.01, 14.62, 20.7], [3.83, 14.57, 20.74], [0.0, 16.59, 20.77], [0.02, 12.65, 20.77], [1.96, 10.5, 20.67], [-0.89, 8.61, 22.23], [0.97, 11.38, 22.29], [2.93, 14.57, 22.4], [1.03, 14.61, 22.3], [2.95, 16.53, 22.53], [2.73, 12.56, 22.43], [-1.01, 10.63, 22.39], [2.13, 8.6, 23.83], [3.86, 11.74, 24.08], [0.14, 14.85, 23.9], [4.15, 14.21, 23.85], [0.05, 16.69, 24.04], [1.19, 13.97, 25.1], [1.32, 10.38, 24.2], [2.23, 7.83, 35.8], [0.89, 5.11, 35.69], [-0.63, 8.48, 34.96], [3.79, 5.77, 34.79], [3.46, 10.15, 32.89], [2.15, 7.44, 32.69], [5.06, 5.09, 31.99], [-0.71, 8.1, 31.77], [3.64, 6.77, 29.62], [3.55, 9.82, 29.68], [0.74, 7.52, 29.13], [0.65, 10.44, 28.43], [2.48, 8.83, 26.99], [1.48, 5.76, 26.03], [-0.45, 9.02, 25.45], [4.24, 6.56, 26.85], [3.51, 13.54, 35.8], [2.16, 10.83, 35.69], [0.64, 14.2, 34.96], [-0.67, 11.49, 34.79], [-1.0, 15.86, 32.89], [3.43, 13.15, 32.69], [0.6, 10.81, 31.99], [0.57, 13.82, 31.77], [-0.77, 12.52, 29.62], [-1.02, 15.64, 29.82], [2.12, 13.1, 29.24], [1.87, 16.05, 28.75], [-0.02, 14.34, 27.47], [1.07, 11.89, 25.82], [3.16, 14.51, 25.88], [3.92, 11.54, 27.09], [0.96, 2.11, 35.8], [3.44, 16.55, 35.69], [3.83, 2.76, 34.96], [2.51, 0.06, 34.79], [2.18, 4.43, 32.89], [0.88, 1.72, 32.69], [1.87, 16.53, 31.99], [3.75, 2.39, 31.77], [2.26, 1.13, 29.44], [2.31, 4.15, 29.73], [5.12, 1.84, 29.21], [-0.4, 4.68, 28.51], [1.71, 2.76, 27.09], [2.68, 0.06, 26.06], [4.7, 3.11, 25.72], [5.64, 0.02, 26.99]], "relaxed_positions_A": [[0.37, 0.28, 7.77], [1.93, 3.44, 7.65], [3.63, 6.02, 7.67], [1.78, 5.73, 7.54], [3.84, 7.83, 7.43], [3.89, 4.18, 7.4], [0.31, 2.14, 7.51], [1.01, 17.14, 9.05], [4.8, 3.05, 9.07], [0.92, 6.09, 9.15], [4.77, 6.1, 9.21], [1.03, 8.07, 9.04], [0.88, 4.14, 9.38], [2.91, 2.0, 9.07], [-1.89, 17.13, 10.82], [1.91, 2.96, 10.82], [3.82, 6.05, 10.83], [1.92, 6.18, 10.81], [3.87, 8.07, 10.76], [3.79, 4.1, 10.79], [-0.02, 1.94, 10.8], [2.87, 0.01, 12.45], [4.78, 3.03, 12.45], [0.96, 6.06, 12.45], [4.78, 6.07, 12.45], [0.96, 8.02, 12.45], [0.96, 4.11, 12.45], [2.87, 1.97, 12.45], [0.0, 0.01, 14.11], [1.91, 3.03, 14.11], [3.82, 6.06, 14.11], [1.91, 6.07, 14.11], [3.82, 8.02, 14.11], [3.82, 4.11, 14.11], [0.0, 1.97, 14.11], [2.87, 0.01, 15.76], [4.78, 3.03, 15.76], [0.96, 6.06, 15.76], [4.78, 6.07, 15.76], [0.96, 8.02, 15.76], [0.96, 4.11, 15.76], [2.87, 1.97, 15.76], [0.0, 0.01, 17.42], [1.91, 3.03, 17.42], [3.82, 6.06, 17.42], [1.91, 6.07, 17.42], [3.82, 8.02, 17.42], [3.82, 4.11, 17.42], [0.0, 1.97, 17.42], [2.87, 0.01, 19.07], [4.78, 3.03, 19.07], [0.96, 6.06, 19.07], [4.78, 6.07, 19.07], [0.96, 8.02, 19.07], [0.96, 4.11, 19.07], [2.87, 1.97, 19.07], [0.0, 0.01, 20.78], [1.9, 3.05, 20.74], [3.84, 6.06, 20.75], [1.92, 6.1, 20.73], [3.84, 8.03, 20.71], [3.82, 4.12, 20.72], [-0.01, 1.98, 20.74], [2.96, 0.07, 22.35], [4.78, 3.11, 22.38], [0.99, 6.08, 22.41], [4.82, 6.15, 22.39], [1.0, 8.11, 22.39], [0.99, 4.13, 22.44], [2.86, 2.0, 22.4], [5.68, 0.07, 24.22], [1.89, 2.99, 24.1], [3.91, 6.13, 24.17], [1.98, 6.23, 24.0], [3.89, 8.21, 23.96], [3.87, 4.19, 24.01], [-0.09, 1.98, 23.96], [2.28, 8.85, 7.77], [3.85, 12.01, 7.65], [-0.19, 14.59, 7.67], [3.69, 14.31, 7.54], [0.01, 16.41, 7.43], [0.07, 12.75, 7.4], [2.22, 10.71, 7.51], [-0.9, 8.57, 9.05], [0.98, 11.62, 9.07], [2.83, 14.66, 9.15], [0.95, 14.67, 9.21], [2.94, 16.64, 9.04], [2.79, 12.71, 9.38], [-0.91, 10.57, 9.07], [1.93, 8.55, 10.82], [3.82, 11.54, 10.82], [-0.01, 14.63, 10.83], [3.83, 14.75, 10.81], [0.05, 16.65, 10.76], [-0.03, 12.67, 10.79], [1.89, 10.51, 10.8], [-0.96, 8.58, 12.45], [0.96, 11.61, 12.45], [2.87, 14.63, 12.45], [0.96, 14.65, 12.45], [2.87, 16.6, 12.45], [2.87, 12.68, 12.45], [-0.96, 10.55, 12.45], [1.91, 8.58, 14.11], [3.82, 11.61, 14.11], [0.0, 14.63, 14.11], [3.82, 14.65, 14.11], [0.0, 16.6, 14.11], [0.0, 12.68, 14.11], [1.91, 10.55, 14.11], [-0.96, 8.58, 15.76], [0.96, 11.61, 15.76], [2.87, 14.63, 15.76], [0.96, 14.65, 15.76], [2.87, 16.6, 15.76], [2.87, 12.68, 15.76], [-0.96, 10.55, 15.76], [1.91, 8.58, 17.42], [3.82, 11.61, 17.42], [0.0, 14.63, 17.42], [3.82, 14.65, 17.42], [0.0, 16.6, 17.42], [0.0, 12.68, 17.42], [1.91, 10.55, 17.42], [-0.96, 8.58, 19.07], [0.96, 11.61, 19.07], [2.87, 14.63, 19.07], [0.96, 14.65, 19.07], [2.87, 16.6, 19.07], [2.87, 12.68, 19.07], [-0.96, 10.55, 19.07], [1.93, 8.54, 20.7], [3.83, 11.61, 20.7], [0.01, 14.63, 20.71], [3.84, 14.63, 20.72], [0.02, 16.6, 20.76], [0.01, 12.67, 20.73], [1.94, 10.51, 20.65], [-0.9, 8.58, 22.3], [0.98, 11.48, 22.26], [2.94, 14.56, 22.39], [1.01, 14.56, 22.32], [2.92, 16.52, 22.51], [2.83, 12.6, 22.37], [-0.95, 10.59, 22.36], [1.96, 8.56, 24.07], [3.76, 11.54, 24.07], [0.11, 14.83, 23.92], [4.08, 14.33, 23.89], [0.07, 16.68, 24.05], [1.1, 13.92, 25.15], [1.72, 10.63, 24.03], [2.24, 7.77, 35.87], [0.89, 5.05, 35.75], [-0.63, 8.42, 35.03], [3.79, 5.71, 34.86], [3.46, 10.08, 32.95], [2.15, 7.38, 32.75], [5.06, 5.03, 32.05], [-0.71, 8.04, 31.84], [3.69, 6.71, 29.75], [3.55, 9.75, 29.67], [0.78, 7.46, 29.19], [0.62, 10.43, 28.52], [2.09, 8.81, 26.85], [1.29, 5.82, 26.0], [-0.88, 8.83, 25.77], [4.01, 6.37, 26.99], [3.51, 13.48, 35.87], [2.17, 10.77, 35.75], [0.64, 14.13, 35.03], [-0.67, 11.43, 34.86], [-1.0, 15.8, 32.95], [3.43, 13.09, 32.75], [0.6, 10.75, 32.05], [0.57, 13.76, 31.84], [-0.79, 12.51, 29.65], [-1.0, 15.61, 29.84], [2.1, 13.07, 29.27], [1.88, 16.02, 28.73], [-0.03, 14.3, 27.46], [0.94, 11.79, 25.76], [3.11, 14.42, 25.89], [3.86, 11.54, 27.12], [0.96, 2.05, 35.87], [3.44, 16.48, 35.75], [3.83, 2.7, 35.03], [2.51, -0.01, 34.86], [2.18, 4.37, 32.95], [0.88, 1.66, 32.75], [1.87, 16.46, 32.05], [3.75, 2.33, 31.84], [2.3, 1.11, 29.4], [2.36, 4.12, 29.73], [5.17, 1.8, 29.25], [-0.34, 4.64, 28.56], [1.65, 2.78, 27.08], [2.65, 0.05, 26.09], [4.67, 3.05, 25.7], [5.62, -0.03, 26.95]], "largest_force_eV_per_A": 0.045}, "notes_on_the_results": {"warnings": ["The Fermi level has reached r²SCAN's own conduction band, whose carriers hold it back, so the barriers are less sure. The edges are read just behind the relaxed atoms.", "A negative barrier's size isn't reliable, since the edges were corrected after the charge had settled, and the k-mesh misses the band's extremum. It means that there is little or no barrier, and that the other is about the gap.", "The joined cell has rearranged, moving an atom of O in InGaZnO₄ by 2.0 Å and an atom of Ag in CaAg by 4.0 Å, and another search could end elsewhere.", "The crystals have begun to react or mix, and the values include that. These atoms have lost at least half of their shortest bonds to their own crystal, and are bonded to the other: 1 O of InGaZnO₄ (from In to Ca)."]}, "run_times": ["structure search with the learned potential PET-MAD and D3 (202 atoms): 1,001 s on 16 vCPUs (AMD EPYC).", "r²SCAN+rVV10 potentials and edges of a bulk crystal in our DFT code (7 atoms): 7 s on 16 vCPUs (AMD EPYC).", "HSE06 band edges of a bulk crystal in our DFT code (7 atoms): 10 s on 16 vCPUs (AMD EPYC).", "r²SCAN+rVV10 relaxation of a slab in our DFT code, 3 runs (48 to 202 atoms): 68 to 1,966 s each on 16 vCPUs (AMD EPYC).", "r²SCAN+rVV10 single point of a slab in our DFT code (202 atoms): 217 s on 60 vCPUs (Intel Xeon).", "r²SCAN+rVV10 single point of a slab in our DFT code, 2 runs (48 to 154 atoms): 34 to 129 s each on 16 vCPUs (AMD EPYC)."]}